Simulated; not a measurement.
{"formula": "Nb6W5Al", "space_group": "Immm", "property": "orbital make-up of the electronic states", "method": {"name": "r²SCAN, with Löwdin's projections of the states", "program": "our DFT code", "known_error": "In our tests on 61 crystals, our DFT code and VASP agreed within 0.05 eV on a centre and 1 point on a share nine times in ten, but another choice of orbitals often changes a share by 10 to 60% of itself, and typically moves a centre by 0.1 eV, or by 0.3 for an early metal's d and 0.7 for a metal's p."}, "notes": ["Our DFT code projects the states on free atoms' orbitals, made orthogonal by Löwdin's method, and our own script averages over energy, so counts and shares are approximate.", "A shell's centre is the mean energy of the middle 80% of its filled states, over all its element's atoms, and its marks are the means around their 10% and 90% points. Its count includes its share of the bonds, so a formally empty shell has one too.", "Energies are from the Fermi level, and states are counted down to −17 eV. A shell may have gaps between its marks, so its centre is a mean and needn't be a level. Weight in a distant band can pull a mark far out, and the centre too.", "Densities of states are of both spins, and are converged to about 5%, except beside narrow peaks and in dips. Those at the Fermi level are averaged over about 0.1 eV, so beside a steep edge they take in its tail.", "The rest of the states lies in shells that aren't named, such as most elements' outer s, or in no orbital, as between the atoms. Most metals' empty p shells aren't projected on, so their neighbours' counts and shares take in part of that weight.", "These states are calculated without spin–orbit coupling, which would split W 5d."], "values": {"filled_shells": {"Nb 4d": {"electrons_per_atom": 4.3, "centre_eV": -2.21, "lower_mark_eV": -4.3, "upper_mark_eV": -0.6}, "W 5d": {"electrons_per_atom": 4.9, "centre_eV": -2.05, "lower_mark_eV": -4.0, "upper_mark_eV": -0.6}, "Al 3p": {"electrons_per_atom": 2.3, "centre_eV": -2.83, "lower_mark_eV": -5.1, "upper_mark_eV": -0.8}}, "states_at_the_fermi_level_per_eV_per_atom": 0.57, "mean_states_per_eV_per_atom_in_ranges_from_the_fermi_level": {"−1.5 to 0 eV": 1.11, "−0.3 to 0 eV": 0.69, "0 to 0.3 eV": 0.51, "0 to 1.5 eV": 0.51}, "shares_at_the_fermi_level_percent": {"Nb 4d": 42, "W 5d": 34, "Al 3p": 4, "the rest": 20}, "states_at_the_fermi_level_per_eV_per_atom_of_its_element": {"Nb 4d": 0.47, "W 5d": 0.47, "Al 3p": 0.27}}, "structure": {"cell": {"a": 4.549, "b": 6.472, "c": 13.738}, "sites": [["Nb", "4g", 0, 0.243, 0], ["Nb", "8l", 0, 0.2528, 0.332], ["W", "2b", 0, 0.5, 0.5], ["W", "4i", 0, 0, 0.1685], ["W", "4j", 0.5, 0, 0.3391], ["Al", "2c", 0.5, 0.5, 0]], "relaxed_in": "r²SCAN", "starting_structure": "a guess, made by putting other elements into a known structure and scaling its cell"}, "ground_state": {"method": "r²SCAN", "program": "our DFT code", "energy_above_hull_meV_per_atom": 58, "magnetic_order": "none"}, "notes_on_the_results": {"notes": ["Within 1.5 eV of the Fermi level the density of states, per eV and atom and averaged over about 0.1 eV, is highest (1.38) at −0.95 eV. It stays above half of that from −2.58 to −0.18 eV, which reaches beyond those 1.5 eV. Within 1.5 eV of the Fermi level it is lowest (0.44) at +0.35 eV."]}, "run_times": {"this_property": ["Our DFT code, r²SCAN single point with density of states (12 atoms, 8×8×8 k-mesh, 15×15×15 k-mesh for the density of states): 97 s on 16 vCPUs (Intel Xeon)."]}}